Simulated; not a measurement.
{"reaction": "ReCl5 + SiH3 → ReCl4 + SiH3Cl", "what": "Abstraction in the gas: SiH3 takes Cl from Re.", "about": "One reaction of two uncharged molecules in the gas. The first is a precursor for atomic layer or chemical vapour deposition, a fragment of one or the product of its earlier exchanges, and the other a co-reactant, etchant, by-product or radical that it may meet. Such reactions run where doses overlap, and are only analogues of those on a surface. The reaction was listed by rule, so the same pair may react faster in another way, and its molecules may never have been made. Each is taken as a monomer, though some, such as BH3 and many of Al's, dimerise. Formulas show which atoms are joined, and no multiple bonds.", "method": {"program": "PySCF 2.15.1, in Gaussian basis sets with density fitting. Elements beyond Kr have scalar-relativistic core potentials, and lighter ones no relativity.", "search": "The learned potential OrbMol-v2 searched each molecule's shapes, conformers and spins. It sought the path from random guesses with the bonds half made, and by drawing the free molecules together, and followed each saddle down on both sides. Isomers of one complex are taken to interconvert freely.", "structures": "The lowest few forms of each molecule and the lowest path's saddles were relaxed in ωB97X-D3(BJ), in def2-TZVP with def2-SVP on C and H. So were that path's intermediates, and the reactants' complex and the deepest one where the potential binds them by over 34 kJ/mol, in one whole spin. That functional also gave the harmonic vibrations (by finite differences), the dipoles, the Mayer bond orders and the Hirshfeld charges, whose free atoms are spherical, spin-restricted Hartree–Fock ones.", "energies": "Single points on those structures in def2-TZVPD, with no counterpoise correction. ωB97M-V is the main method, and each molecule has the spin that is lowest in it. Open shells are unrestricted, and so is a singlet saddle, pair's complex or molecule with a partly filled d shell, where ωB97X-D3(BJ) finds that lower. Those states were tested for stability only in that functional, from which the others start. The d⁰ molecules of Cr, Ru and Os were tested too, unless a doubt says otherwise, but are taken as open shells only where all four functionals prefer that by 8 kJ/mol or more, since exact exchange favours it. Other singlet molecules are restricted and untested. r²SCAN has no exact exchange, and usually puts barriers too low. Spin–orbit coupling is left out, but for the levels of free O, OH and halogen atoms, which are from separate first-order PBE0 runs in our DFT code.", "CCSD(T)": "On restricted Hartree–Fock orbitals with a frozen core, in def2-TZVPP, plus MP2's change on going to def2-QZVPP. It isn't extrapolated to a complete basis. Transition metals' outer s and p shells, and the d shells of Ga to Br and In to I, are correlated in these valence bases with no counterpoise correction, which overbinds their saddles and complexes (by up to 26 kJ/mol, or 39%, in a few tests in MP2).", "thermal_terms": "Ideal gases at 1 bar, of rigid rotors with unscaled harmonic vibrations, each in one conformer. The entropy of modes under about 100 cm⁻¹ is damped by Grimme's formula. All the methods share these terms.", "rates": "Transition-state theory from the free reactants over each saddle, with Eckart's tunnelling. That is in series with their meeting, as hard spheres 5 Å across, and with the products' parting, by detailed balance with such a meeting (or for a single product, with its falling apart at kT/h). They're forward rates, in the limit of high pressure, with any complex in a steady state. An error of 10 kJ/mol changes one eightfold at 300 °C. The shared entropies' error can be tenfold too, and isn't in the spread."}, "known_errors": ["Against measurements on small molecules, ωB97M-V missed three of our five marks. Its reaction enthalpies are off by 7 kJ/mol on average (8%) in 27 cases with no transition metal, which passed, and by 20 (24%) in 14 with one, which missed. Its 16 rates of abstraction are off threefold on average, which passed. Its 12 other rates are off twentyfold, and their changes between like cases by 106%, which missed. The worst are its only two of transition metals: Ti(NMe2)4 with NH3 is ten million times too slow, for no known reason, and Fe(CO)4 with H2, which changes spin, 20,000 times too fast. Its 20 activation energies are off by 7 kJ/mol (42%), which missed. In that order CCSD(T), which lacks that Ti case, is off by 6%, 16%, elevenfold, eightfold and 21%. Four more cases have no calculated rate. Nearly all the rates are of silanes and germanes, and none is of Mo, W, Ru, Rh or Ir, nor of an exchange between centres, a silylation, an addition to an oxo or a transfer of O.", "In 47 random cases with a rate, most of them small, a separate search from other random starts gave one over ten times higher in 1 (2%), by 300,000 times, and over ten times lower in 2.", "DFT refines only the potential's lowest saddle for a stage, unless that fails. "], "molecules": {"ReCl5": {"spin": "triplet", "other_spins_over_it_kJ_mol": {"singlet, as one determinant that mixes spins (⟨S²⟩ is 1.00 in ωB97M-V), so the pure spin's gap can be twice this": {"ωB97M-V": 32.3, "PW6B95-D3(BJ)": 27.5, "PBE0-D3(BJ)": 29.9, "r²SCAN-D4": 32.7}}, "reacting_bonds": ["Re–Cl 2.29 Å, order 1.04"], "charges_e": ["Re +0.46"], "dipole_D": 0.01, "symmetry_number": 6}, "SiH3": {"spin": "doublet", "dipole_D": 0.01, "symmetry_number": 3}, "ReCl4": {"spin": "quartet", "other_spins_over_it_kJ_mol": {"doublet": {"ωB97M-V": 17.3, "PW6B95-D3(BJ)": 12.8, "PBE0-D3(BJ)": 22.9, "r²SCAN-D4": 31.2}}, "charges_e": ["Re +0.44"], "dipole_D": 0.0, "symmetry_number": 4}, "SiH3Cl": {"spin": "singlet", "reacting_bonds": ["Si–Cl 2.05 Å, order 1.13"], "charges_e": ["Si +0.34"], "dipole_D": 1.34, "symmetry_number": 3}}, "reaction_enthalpy_at_298_K_kJ_mol": {"ωB97M-V": -213.2, "PW6B95-D3(BJ)": -188.4, "PBE0-D3(BJ)": -182.0, "r²SCAN-D4": -164.3, "CCSD(T)": -191.2, "range": "48.9 kJ/mol, 26% of their mean size", "signs": "agree"}, "of_which_zero_point_kJ_mol": 7.8, "reaction_entropy_at_298_K_J_mol_K": 18.0, "ωB97M-V_reaction_free_energy_at_1_bar_kJ_mol": {"100 °C": -219.4, "200 °C": -220.3, "300 °C": -220.9, "400 °C": -221.3}, "paths": [{"whole_spin": "quartet", "tries": 72, "path": "The lowest found. A lower one may exist.", "stages": [{"no_barrier": "On the potential the free reactants can fall together into the products' complex with no barrier. ωB97X-D3(BJ) single points at 16 places on that approach, from -87 to -270 kJ/mol over those molecules in their lowest spins, show none over 4 kJ/mol, though one between two of them wouldn't show, and that functional and basis tend to bind more than ωB97M-V does."}], "lowest_complexes_found": [{"what": "the products' complex", "enthalpy_over_the_free_reactants_at_298_K_kJ_mol": {"ωB97M-V": -257.8, "PW6B95-D3(BJ)": -231.9, "PBE0-D3(BJ)": -226.0, "r²SCAN-D4": -202.9, "range": "54.9 kJ/mol, 24% of their mean size", "signs": "agree"}, "entropy_at_298_K_J_mol_K": -133.1, "parting": ["Re–Cl 2.55 Å, order 0.40"], "forming": ["Si–Cl 2.12 Å, order 0.90"], "charge_on_the_first_reactants_atoms_e": -0.19, "spin_on_them": 2.99}]}], "rates": {"no_saddle": "The methods enter only by the reaction's free energy, so their agreement says nothing of the rate's error.", "°C": [100, 200, 300, 400], "log10_rate_constant_cm3_per_molecule_and_s": {"hard spheres": [-9.4, -9.3, -9.3, -9.3]}, "ωB97M-V_log10_chance_per_collision": [0.0, 0.0, 0.0, 0.0], "ωB97M-V_limited_at_300_°C_by": "the reactants' meeting, so this is only a ceiling, and the need to line up can make the real rate far lower"}, "doubts": ["An open 5d shell has strong spin–orbit coupling, which is left out, and can move these energies by tens of kJ/mol."], "run_times": ["search over shapes, conformers and spins, with the learned potential OrbMol-v2, 4 runs (4 to 6 atoms): 12 to 32 s each on 4 vCPUs (AMD EPYC).", "ωB97X-D3(BJ) relaxations and vibrations, and single points in four functionals, in PySCF, 2 runs (5 to 6 atoms): 3,505 to 4,381 s each on 16 vCPUs (AMD EPYC).", "ωB97X-D3(BJ) relaxations and vibrations, and single points in four functionals, in PySCF, 2 runs (4 to 5 atoms): 22 to 37 s each on 4 vCPUs (AMD EPYC).", "search for a reaction's path, with the learned potential OrbMol-v2 (10 atoms): 150 s on 16 vCPUs (AMD EPYC).", "ωB97X-D3(BJ) single points along a path, in PySCF (10 atoms): 1,392 s on 8 vCPUs (AMD EPYC).", "ωB97X-D3(BJ) relaxation of a complex, its vibrations, and single points in four functionals, in PySCF (10 atoms): 1,974 s on 8 vCPUs (AMD EPYC).", "CCSD(T) in a triple-zeta basis, and MP2 in that and a quadruple-zeta one, in PySCF, 2 runs (5 to 6 atoms): 2,097 to 4,475 s each on 16 vCPUs (AMD EPYC).", "CCSD(T) in a triple-zeta basis, and MP2 in that and a quadruple-zeta one, in PySCF, 2 runs (4 to 5 atoms): 16 to 24 s each on 4 vCPUs (AMD EPYC)."]}